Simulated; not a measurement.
{"material": "amorphous Si₇₃Al₂₂Ti₅ oxynitride with 24% N", "family": "silicate, aluminate and oxynitride glasses", "design": {"Al": 22, "Mg": 0, "Sr": 0, "La": 0, "Y": 0, "Sc": 0, "Ta": 0, "Ti": 5, "nitrogen": 24}, "nominal_atomic_percent": {"Si": 27.16, "Al": 8.19, "Ti": 1.86, "O": 47.72, "N": 15.07}, "method": "One small cell of this glass, which a learned potential quenched from the melt. r²SCAN in the DFT code relaxed the atoms without spin, in a cell whose volume the potential had set, and HSE06 was run on the result. A gap lies between a cell's highest filled and lowest empty levels at Γ, so tail and defect states count. The formation energy is from the elements' crystals and O₂ and N₂ molecules, with no correction. The quench is many orders of magnitude faster than any real melt's, and the glass has no hydrogen or pores, so a deposited film may be denser or lighter. This composition may crystallise, unmix or lose nitrogen when it is really melted.", "check_against_measurements": "None of these values has been checked against measurements.", "atoms_in_the_cell": {"Al": 7, "N": 11, "O": 38, "Si": 21, "Ti": 1}, "shows_crystalline_order": false, "formation_energy_ev_per_atom": -2.465, "r2scan_gap_ev": 2.461, "hse06_gap_ev": 3.71, "relaxation": {"converged": true, "steps": 5, "energy_change_ev": -0.135, "largest_force_left_ev_per_angstrom": 0.041}, "structure_from_the_learned_potential": {"cubic_cell_side_angstrom": 10.038, "positions_angstrom": {"Al": [[9.766, 0.468, 1.329], [4.301, 3.178, 2.891], [1.134, 0.755, 3.725], [0.385, 1.688, 6.543], [7.485, 2.397, 8.102], [1.196, 6.076, 4.126], [7.842, 3.875, 0.39]], "N": [[6.148, 3.736, 7.634], [3.246, 4.258, 7.675], [8.044, 0.589, 5.065], [1.502, 2.002, 7.949], [5.04, 9.812, 5.077], [2.038, 6.832, 2.601], [8.757, 2.824, 6.529], [3.936, 1.82, 4.044], [8.093, 5.647, 6.898], [0.674, 2.005, 2.252], [5.164, 9.43, 2.641]], "O": [[5.399, 2.481, 1.775], [9.82, 0.123, 6.991], [8.614, 3.792, 8.831], [5.851, 7.737, 0.652], [4.446, 2.566, 9.357], [2.893, 5.854, 5.207], [4.771, 4.631, 3.694], [2.294, 1.272, 0.312], [5.127, 7.224, 4.158], [5.004, 5.763, 6.265], [9.841, 0.826, 9.689], [6.766, 5.182, 0.625], [1.644, 6.684, 9.831], [1.787, 9.24, 8.678], [2.776, 7.054, 7.555], [5.83, 6.332, 8.525], [1.574, 3.827, 9.959], [7.425, 8.414, 3.842], [0.794, 9.119, 1.434], [0.036, 6.715, 5.267], [0.653, 4.562, 7.472], [8.548, 2.996, 3.826], [9.095, 3.961, 1.521], [8.068, 8.29, 6.531], [6.304, 2.506, 5.117], [1.136, 1.803, 5.034], [0.02, 9.443, 3.88], [0.105, 7.314, 7.814], [4.154, 5.749, 0.561], [7.04, 2.303, 9.904], [7.279, 0.715, 7.616], [4.416, 1.87, 6.817], [0.685, 4.531, 3.523], [5.309, 0.26, 0.139], [2.54, 9.649, 3.276], [8.291, 0.312, 2.231], [3.353, 8.597, 0.961], [2.862, 3.621, 1.924]], "Si": [[3.335, 5.735, 6.866], [1.311, 0.728, 9.075], [4.933, 9.006, 1.035], [5.673, 6.218, 0.123], [9.773, 3.43, 2.862], [6.428, 5.363, 7.38], [1.856, 2.624, 1.096], [5.514, 1.853, 0.324], [4.582, 3.122, 7.84], [1.737, 3.613, 8.289], [2.11, 8.452, 2.022], [4.506, 5.852, 4.611], [7.915, 2.274, 5.104], [1.532, 7.643, 8.496], [4.066, 0.211, 3.633], [8.47, 9.685, 3.701], [5.84, 8.68, 4.021], [9.086, 4.301, 7.35], [9.141, 7.05, 6.549], [8.272, 9.914, 6.643], [5.015, 1.505, 5.37]], "Ti": [[2.43, 5.655, 1.079]]}}, "structure_relaxed_by_dft": {"cubic_cell_side_angstrom": 10.038, "positions_angstrom": {"Al": [[9.747, 0.45, 1.333], [4.282, 3.172, 2.901], [1.168, 0.781, 3.745], [0.384, 1.666, 6.537], [7.507, 2.367, 8.117], [1.18, 6.078, 4.102], [7.827, 3.88, 0.4]], "N": [[6.164, 3.731, 7.638], [3.247, 4.269, 7.693], [8.057, 0.585, 5.078], [1.485, 2.007, 7.959], [5.066, 9.817, 5.065], [2.044, 6.825, 2.58], [8.76, 2.793, 6.545], [3.919, 1.807, 4.045], [8.104, 5.652, 6.909], [0.665, 1.998, 2.255], [5.187, 9.415, 2.635]], "O": [[5.359, 2.455, 1.776], [9.826, 0.11, 7.014], [8.611, 3.78, 8.839], [5.854, 7.727, 0.627], [4.473, 2.559, 9.34], [2.907, 5.862, 5.205], [4.77, 4.644, 3.684], [2.298, 1.297, 0.319], [5.162, 7.226, 4.162], [5.002, 5.747, 6.262], [9.843, 0.839, 9.701], [6.711, 5.164, 0.616], [1.633, 6.707, 9.83], [1.791, 9.248, 8.7], [2.76, 7.054, 7.54], [5.814, 6.336, 8.497], [1.562, 3.848, 9.965], [7.465, 8.412, 3.85], [0.805, 9.11, 1.411], [0.05, 6.726, 5.273], [0.645, 4.568, 7.468], [8.528, 2.987, 3.828], [9.087, 3.968, 1.528], [8.076, 8.29, 6.524], [6.294, 2.493, 5.135], [1.122, 1.843, 5.037], [0.044, 9.472, 3.884], [0.108, 7.338, 7.817], [4.125, 5.765, 0.516], [7.035, 2.301, 9.913], [7.281, 0.695, 7.637], [4.376, 1.889, 6.804], [0.664, 4.533, 3.526], [5.303, 0.251, 0.134], [2.557, 9.648, 3.258], [8.287, 0.311, 2.245], [3.366, 8.59, 0.964], [2.854, 3.636, 1.916]], "Si": [[3.342, 5.737, 6.866], [1.307, 0.737, 9.094], [4.945, 8.997, 1.03], [5.654, 6.219, 0.091], [9.754, 3.41, 2.869], [6.438, 5.355, 7.368], [1.839, 2.629, 1.111], [5.517, 1.842, 0.329], [4.591, 3.121, 7.833], [1.726, 3.618, 8.293], [2.117, 8.459, 2.011], [4.518, 5.866, 4.607], [7.905, 2.265, 5.112], [1.533, 7.662, 8.493], [4.092, 0.192, 3.634], [8.495, 9.699, 3.712], [5.886, 8.69, 4.02], [9.075, 4.277, 7.35], [9.146, 7.062, 6.551], [8.277, 9.914, 6.656], [5.009, 1.502, 5.373]], "Ti": [[2.42, 5.655, 1.046]]}}, "run_times": ["a learned potential's quench at 7 K/ps in LAMMPS, 4 melts to a run, 4 runs (398 to 403 atoms): 4,906 to 4,981 s each on 4 vCPUs (AMD EPYC).", "a learned potential's quench of 6 small cells in LAMMPS (78 atoms): 267 s on 4 vCPUs (AMD EPYC).", "r²SCAN relaxation, 6 runs (78 atoms): 17 to 61 s each on 16 vCPUs (AMD EPYC, Intel Xeon).", "r²SCAN single point, 6 runs (78 atoms): 6 to 9 s each on 16 vCPUs (AMD EPYC, Intel Xeon).", "HSE06 single point, 6 runs (78 atoms): 12 to 44 s each on 16 vCPUs (AMD EPYC, Intel Xeon)."]}